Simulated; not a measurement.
{"subject": "Diffusion of Mg in place of Si, with one Si vacancy, along the (112)[1-10] symmetric tilt boundary of WSi2 (C11b)", "series": ["Vacancies, alone or with a guest, diffusing along the (112)[1-10] symmetric tilt boundary of WSi2 (C11b), in which the moving element changes", "Diffusion of Mg in place of Si, with one Si vacancy, along grain boundaries of WSi2 (C11b), in which the boundary changes"], "method": "Plane-wave PAW r²SCAN, at a cutoff of 330 eV, with no spin–orbit coupling, zero-point energy, tunnelling or entropy. The periodic cell has 168 sites and one defect, 9.1 Å from its images. Its size is fixed, as are the atoms at its second boundary, 14.1 Å away. The perfect crystal's cell has 81 sites, and meshes that are about as dense. A learned potential proposed the defect's forms and the hops between them, some of several atoms at once, within about 4.5 Å of the boundary. An optimiser of ours then relaxed on r²SCAN's forces the forms that might be lowest, and the forms and saddles of the lowest routes, aiming at 0.03 eV/Å, on 5 k-points and with a Gaussian smearing of 0.25 eV. Those runs had no spin. It passed by those of the host's hops that the potential, corrected by the case's DFT results, put about 0.3 eV or more under their route's top. Hops in which atoms pass from site to site in a ring round the cell, or that take an antisite about half its width from the rest of the defect, were left out. Each relaxed hop was traced from end to end, in steps that move no atom by more than about 1 Å, so a short one may have no points but its ends and its top. No frequencies were calculated. Each energy is a single point on 24 k-points, with a search for lower electronic states, extrapolated from a smearing of 0.15 eV. There the program solves a few k-points and interpolates to the rest, and the search's trials take a coarser mesh. The other methods are such single points on r²SCAN's deciding structures, on 24 k-points, scaled to their own volume of WSi2: PBEsol (330 eV, lengths × 0.9988) and RPBE (330 eV, lengths × 1.011). Lengths, charges and moments are r²SCAN's. A route is a chain of hops that carries Mg on without end, at least partly along the named direction, and its migration barrier is its highest point over that defect's lowest form. A guest and its vacancy or extra atom travel together, within about half the cell's width, so routes on which they part are left out. Of the host's atoms only Si was sent from site to site, so forms and routes with antisites weren't sought, though any that turned up count. They could raise or lower the barrier. Each migration barrier counts from the lowest state in its own cell, so where the boundary binds the mover it can have a higher one than the crystal and still carry more.", "known_errors": "In random cases without a gap, a second search, twice as hard and on another potential, changed the easiest direction's value by 0.03 eV on average (2% of the mean value), and by over 0.1 eV in 4 of 32, and the other direction's by 0.02 eV on average (1% of the mean value), and by over 0.1 eV in 3 of 32. In tests, mostly of metals' grain boundaries, a new search in a cell of about twice the area changed the easiest direction's value by 0.15 eV on average (8% of the mean value), and by over 0.1 eV in 7 of 12, and the other direction's by 0.13 eV on average (6% of the mean value), and by over 0.1 eV in 3 of 11. One ordered boundary or interface at 0 K isn't a real one, which is more disordered and has many routes. In MoSi2 and WSi2 a defect's energy can converge slowly with the cell's size. So a weak binding's sign may differ at a lower coverage. For Si sites at this twin the two cells' errors mostly cancel, so the perfect crystal's usual cell is kept. ", "lab_check": "Too few measurements could be compared to pass or fail our migration barriers in conducting compounds. The mean error of r²SCAN was 1.56 eV for 3 loosely measured activation energies of guests in films of TiN (205% of their size, with all of ours too high). Such measurements disagree widely, and a film may have open gaps between its grains.", "clean_boundary": {"method": "r²SCAN", "crystal": "C11b", "disorientation_deg": 60.27, "energy_J_m2": 1.663, "excess_volume_A": 0.39, "work_of_separation_J_m2": 3.43, "roomiest_hole_radius_A": 2.3, "roomiest_hole_radius_in_the_bulk_A": 1.74, "repeat_in_coincidence_cells": 1, "found_by": "A search of 8,055 trials on interatomic potentials, ranked by the learned PET-MAD, varied the grains' slide, the boundary's number of atoms and its repeat, at the crystal's composition. r²SCAN relaxed the lowest candidates, and this is the lowest of those that ended soundly, or the simplest that ties with it. Another form lies within 3% of its energy."}, "in_the_perfect_crystal": [{"defect": "Mg in place of Si, with one Si vacancy", "searched": {"PET-MAD": {"starts": 42, "forms": 13, "paths": 23}, "r²SCAN": {"forms": 11, "paths": 2, "further_tops_looked_at": 3}}, "forms": [{"form": "A", "Mg": {"neighbours_A": {"Si": [2.56, 2.57, 2.67, 2.77, 2.89, 2.89], "W": [2.62, 2.64, 2.76, 2.77, 2.96]}, "next_atom_beyond_those_A": 3.37, "Voronoi_volume_A3": 15.6, "from_the_nearest_Si_site_A": 0.3, "Bader_charge_e": 1.58}, "emptiest_Si_site_before_it_was_emptied": {"neighbours_A": {"Si": [2.58, 2.63, 2.63, 2.63, 2.63, 3.21, 3.21, 3.21, 3.21], "W": [2.61, 2.61, 2.61, 2.61, 2.61]}, "next_atom_beyond_those_A": 4.12, "Voronoi_volume_A3": 13.4}, "nearest_atom_to_that_site_now_A": 2.33, "Mg_to_that_A": 2.33, "over_the_lowest_form_eV": {"r²SCAN": 0.0}}, {"form": "B", "Mg": {"neighbours_A": {"Si": [2.57, 2.58, 2.58, 2.62, 2.63, 3.16, 3.16, 3.25], "W": [2.67, 2.71, 2.71, 2.72, 2.72]}, "next_atom_beyond_those_A": 4.03, "Voronoi_volume_A3": 14.0, "from_the_nearest_Si_site_A": 0.04, "Bader_charge_e": 1.58}, "emptiest_Si_site_before_it_was_emptied": {"neighbours_A": {"Si": [2.58, 2.63, 2.63, 2.63, 2.63, 3.21, 3.21, 3.21, 3.21], "W": [2.61, 2.61, 2.61, 2.61, 2.61]}, "next_atom_beyond_those_A": 4.12, "Voronoi_volume_A3": 13.4}, "nearest_atom_to_that_site_now_A": 2.45, "Mg_to_that_A": 3.19, "over_the_lowest_form_eV": {"r²SCAN": 0.49}}], "main_hops": [{"hop": 1, "between_forms": ["A", "A"], "atoms_that_move_A": [["Mg", 2.03]], "Mg_at_the_top": {"neighbours_A": {"W": [2.49, 2.49], "Si": [2.59, 2.59, 2.59, 2.59]}, "next_atom_beyond_those_A": 3.24, "Voronoi_volume_A3": 16.9, "Bader_charge_e": 1.58}, "top_over_its_two_ends_eV": {"r²SCAN": [0.4, 0.4]}, "top_over_the_lowest_form_eV": {"r²SCAN": 0.4}}, {"hop": 2, "between_forms": ["A", "B"], "atoms_that_move_A": [["Si", 2.31]], "Si_at_the_top": {"neighbours_A": {"W": [2.37, 2.41], "Si": [2.51, 2.58, 2.7], "Mg": [2.62]}, "next_atom_beyond_those_A": 3.0, "Voronoi_volume_A3": 16.5, "Bader_charge_e": -0.05}, "top_over_its_two_ends_eV": {"r²SCAN": [0.85, 0.36]}, "top_over_the_lowest_form_eV": {"r²SCAN": 0.85}}], "lowest_route_in_any_direction": {"hops_in_a_repeat": 10, "repeat_A": 4.54, "highest_hop": 2, "migration_barrier_eV": {"r²SCAN": 0.85, "PBEsol": 0.82, "RPBE": 0.78}}}], "at_the_boundary": [{"defect": "Mg in place of Si, with one Si vacancy", "searched": {"PET-MAD": {"starts": 96, "forms": 80, "paths": 169}, "r²SCAN": {"forms": 12, "paths": 7, "further_tops_looked_at": 6}}, "forms": [{"form": "A", "Mg": {"height_A": 0.0, "neighbours_A": {"Si": [2.78, 2.78, 2.78, 2.78], "W": [2.79, 2.79]}, "next_atom_beyond_those_A": 3.12, "Voronoi_volume_A3": 19.4, "from_the_nearest_Si_site_A": 1.13}, "emptiest_Si_site_before_it_was_emptied": {"height_A": 1.12, "neighbours_A": {"Si": [2.24, 2.44, 2.61, 2.61, 3.0, 3.0], "W": [2.46, 2.56, 2.73, 2.73]}, "next_atom_beyond_those_A": 3.58, "Voronoi_volume_A3": 14.0}, "nearest_atom_to_that_site_now_A": 1.13, "Mg_to_that_A": 1.13, "over_the_lowest_form_eV": {"r²SCAN": 0.0}}, {"form": "B", "Mg": {"height_A": 2.69, "neighbours_A": {"Si": [2.62, 2.65, 2.66, 2.68, 2.7, 2.87, 2.89, 3.23, 3.23], "W": [2.7, 2.7, 2.71, 2.77, 2.8]}, "next_atom_beyond_those_A": 4.03, "Voronoi_volume_A3": 14.2, "from_the_nearest_Si_site_A": 0.08, "Bader_charge_e": 1.59}, "emptiest_Si_site_before_it_was_emptied": {"height_A": 1.12, "neighbours_A": {"Si": [2.24, 2.44, 2.61, 2.61, 3.0, 3.0], "W": [2.46, 2.56, 2.73, 2.73]}, "next_atom_beyond_those_A": 3.58, "Voronoi_volume_A3": 14.0}, "nearest_atom_to_that_site_now_A": 1.64, "Mg_to_that_A": 4.44, "over_the_lowest_form_eV": {"r²SCAN": 0.77}}, {"form": "C", "Mg": {"height_A": 1.15, "neighbours_A": {"Si": [2.31, 2.42, 2.62, 2.62, 2.91, 2.92], "W": [2.61, 2.61, 2.78, 2.78]}, "next_atom_beyond_those_A": 3.58, "Voronoi_volume_A3": 14.6, "from_the_nearest_Si_site_A": 0.04}, "emptiest_Si_site_before_it_was_emptied": {"height_A": 1.12, "neighbours_A": {"Si": [2.24, 2.44, 2.61, 2.61, 3.0, 3.0], "W": [2.46, 2.56, 2.73, 2.73]}, "next_atom_beyond_those_A": 3.58, "Voronoi_volume_A3": 14.0}, "nearest_atom_to_that_site_now_A": 1.68, "Mg_to_that_A": 5.07, "over_the_lowest_form_eV": {"r²SCAN": 1.7}}, {"form": "D", "Mg": {"height_A": 1.38, "neighbours_A": {"Si": [2.7, 2.7, 2.73, 2.77], "W": [2.72, 2.72, 2.72, 2.84, 2.85]}, "next_atom_beyond_those_A": 3.37, "Voronoi_volume_A3": 17.7, "from_the_nearest_Si_site_A": 0.08, "Bader_charge_e": 1.53}, "emptiest_Si_site_before_it_was_emptied": {"height_A": 2.76, "neighbours_A": {"W": [2.6, 2.6, 2.61, 2.63, 2.76], "Si": [2.6, 2.65, 2.65, 2.66, 2.74, 3.0, 3.0, 3.23, 3.23]}, "next_atom_beyond_those_A": 4.11, "Voronoi_volume_A3": 13.7}, "nearest_atom_to_that_site_now_A": 2.52, "Mg_to_that_A": 2.52, "over_the_lowest_form_eV": {"r²SCAN": 2.18}}], "main_hops": [{"hop": 1, "between_forms": ["A", "C"], "atoms_that_move_A": [["Si", 2.55], ["Si", 2.54], ["Mg", 1.15]], "Mg_at_the_top": {"height_A": 0.59, "neighbours_A": {"Si": [2.5, 2.61, 2.7, 2.8, 3.12, 3.19], "W": [2.68, 2.79, 2.82, 2.85]}, "next_atom_beyond_those_A": 3.29, "Voronoi_volume_A3": 17.3}, "top_over_its_two_ends_eV": {"r²SCAN": [2.42, 0.71]}, "top_over_the_lowest_form_eV": {"r²SCAN": 2.42}}, {"hop": 2, "between_forms": ["B", "D"], "atoms_that_move_A": [["Si", 2.6], ["Mg", 2.5]], "Mg_at_the_top": {"height_A": 1.99, "neighbours_A": {"W": [2.51, 2.51, 2.57, 2.64]}, "next_atom_beyond_those_A": 3.05, "Voronoi_volume_A3": 19.1, "Bader_charge_e": 1.47}, "top_over_its_two_ends_eV": {"r²SCAN": [2.62, 1.21]}, "top_over_the_lowest_form_eV": {"r²SCAN": 3.39}}], "lowest_route_along_[1-10]": {"hops_in_a_repeat": 8, "repeat_A": {"[1-10]": 4.54, "[11-1]": 0.0}, "highest_hop": 1, "migration_barrier_eV": {"r²SCAN": 2.42, "PBEsol": 2.37, "RPBE": 2.24}}, "lowest_route_along_[11-1]": {"hops_in_a_repeat": 11, "repeat_A": {"[1-10]": 0.0, "[11-1]": 4.51}, "highest_hop": 2, "migration_barrier_eV": {"r²SCAN": 3.39, "PBEsol": 3.48, "RPBE": 3.21}}}], "result": {"in the perfect crystal": {"migration_barrier_eV": {"r²SCAN": 0.85, "PBEsol": 0.82, "RPBE": 0.78}}, "along [1-10]": {"migration_barrier_eV": {"r²SCAN": 2.42, "PBEsol": 2.37, "RPBE": 2.24}}, "along [11-1]": {"migration_barrier_eV": {"r²SCAN": 3.39, "PBEsol": 3.48, "RPBE": 3.21}}, "segregation_energy_eV_negative_if_bound": {"r²SCAN": -2.07, "PBEsol": -2.21, "RPBE": -1.94}, "easiest_top_over_the_lowest_state_in_the_perfect_crystal_eV": {"r²SCAN": 0.34, "PBEsol": 0.17, "RPBE": 0.3}, "easiest_direction_less_the_perfect_crystal_eV": {"r²SCAN": 1.57, "PBEsol": 1.55, "RPBE": 1.46}, "agreement": "The methods agree on the sign. In r²SCAN, PBEsol and RPBE the migration barrier is higher along the boundary. They span 0.11 eV, or 7% of the largest.", "with_the_segregation_energy_counted": {"about": "That difference plus the segregation energy is the change in the activation energy of the flux that this defect carries, while it's dilute and in equilibrium with the perfect crystal. A strongly bound one soon fills its sites, and then gains less. Another defect may carry more.", "easiest_direction_less_the_perfect_crystal_eV": {"r²SCAN": -0.5, "PBEsol": -0.66, "RPBE": -0.48}, "agreement": "The methods agree on the sign. In r²SCAN, PBEsol and RPBE that flux has a lower activation energy along the boundary. They span 0.18 eV, or 27% of the largest."}, "log10_rates": {"about": "The common logarithm of (kT/h) exp(−E/kT), per second, with that migration barrier as E. The prefactor is assumed, and entropies and correlation are left out, so it may be off by a few powers of ten. It's for a defect that is already there.", "at_100_C": {"easiest direction": {"r²SCAN": -19.8, "PBEsol": -19.1, "RPBE": -17.4, "spread": 2.4}, "perfect crystal": {"r²SCAN": 1.4, "PBEsol": 1.8, "RPBE": 2.4, "spread": 1.0}}, "at_400_C": {"easiest direction": {"r²SCAN": -5.0, "PBEsol": -4.6, "RPBE": -3.6, "spread": 1.4}, "perfect crystal": {"r²SCAN": 6.8, "PBEsol": 7.0, "RPBE": 7.3, "spread": 0.5}}}}, "structures": {"of": "Mg in place of Si, with one Si vacancy, at the boundary, relaxed in r²SCAN", "cell_A": [[9.0838, 0.0, 0.0], [4.5419, 9.0292, 0.0], [0.0, 0.0, 28.2656]], "boundary_at_z_A": 14.13, "symbols": "W W W W Si Si Si Si Si Si Si Si Si Si Si Si Si Si Si Si W W W W W W W W W W W W W W W W W W W W W W W W W W W W W W W W W W W W W W W W W W W W W W W W W W W W Si Si Si Si Si Si Si Si Si Si Si Si Si Si Si Si Si Si Si Si Si Si Si Si Si Si Si Si Si Si Si Si Si Si Si Si Si Si Si Si Si Si Si Si Si Si Si Si Si Si Si Si Si Si Si Si Si Si Si Si Si Si Si Si Si Si Si Si Si Si Si Si Si Si Si Si Si Si Si Si Si Si Si Si Si Si Si Si Si Si Si Si Si Si Mg", "lowest_form_A": [[1.14, 0.5, 0.0], [5.68, 0.5, 0.0], [5.68, 5.01, 0.0], [10.22, 5.01, 0.0], [3.41, 3.99, 1.12], [1.14, 2.72, 1.34], [1.14, 2.72, 26.92], [3.41, 3.99, 27.15], [7.95, 3.99, 1.12], [5.68, 2.72, 1.34], [5.68, 2.72, 26.92], [7.95, 3.99, 27.15], [7.95, 8.51, 1.12], [5.68, 7.23, 1.34], [5.68, 7.23, 26.92], [7.95, 8.51, 27.15], [12.49, 8.51, 1.12], [10.22, 7.23, 1.34], [10.22, 7.23, 26.92], [12.49, 8.51, 27.15], [3.41, 1.68, 2.22], [1.14, 2.81, 4.11], [3.41, 3.94, 6.12], [1.13, 0.56, 8.07], [3.41, 1.69, 10.05], [1.13, 2.85, 11.92], [3.38, 3.96, 14.13], [1.13, 2.85, 16.34], [3.41, 1.69, 18.22], [1.13, 0.56, 20.2], [3.41, 3.94, 22.15], [1.14, 2.81, 24.16], [3.41, 1.68, 26.05], [7.95, 1.68, 2.22], [5.68, 2.81, 4.11], [7.95, 3.94, 6.12], [5.68, 0.56, 8.04], [7.94, 1.69, 10.05], [5.68, 2.81, 11.91], [7.97, 3.96, 14.13], [5.68, 2.81, 16.35], [7.94, 1.69, 18.22], [5.68, 0.56, 20.23], [7.95, 3.94, 22.15], [5.68, 2.81, 24.16], [7.95, 1.68, 26.05], [7.95, 6.19, 2.22], [5.68, 7.32, 4.11], [7.95, 8.46, 6.12], [5.68, 5.08, 8.05], [7.95, 6.21, 10.04], [5.68, 7.29, 11.96], [8.18, 8.44, 14.13], [5.68, 7.29, 16.31], [7.95, 6.21, 18.23], [5.68, 5.08, 20.22], [7.95, 8.46, 22.14], [5.68, 7.32, 24.15], [7.95, 6.19, 26.05], [12.49, 6.19, 2.22], [10.22, 7.32, 4.11], [12.49, 8.46, 6.12], [10.22, 5.08, 8.04], [12.48, 6.21, 10.04], [10.22, 7.31, 11.92], [12.26, 8.44, 14.13], [10.22, 7.31, 16.34], [12.48, 6.21, 18.23], [10.22, 5.08, 20.23], [12.49, 8.46, 22.14], [10.22, 7.32, 24.16], [12.49, 6.19, 26.05], [1.14, 0.54, 2.78], [3.41, 3.94, 3.57], [3.4, 1.68, 4.78], [1.14, 0.55, 5.46], [1.14, 2.82, 6.75], [3.4, 1.68, 7.44], [3.4, 3.96, 8.74], [1.13, 2.8, 9.4], [1.13, 0.57, 10.81], [3.41, 3.95, 11.4], [3.34, 1.72, 12.81], [1.13, 0.57, 17.45], [3.34, 1.71, 15.46], [3.41, 3.95, 16.86], [1.13, 2.8, 18.86], [3.4, 3.96, 19.52], [3.4, 1.68, 20.83], [1.14, 2.82, 21.52], [1.14, 0.55, 22.81], [3.4, 1.68, 23.49], [3.41, 3.94, 24.7], [1.14, 0.54, 25.49], [5.68, 0.54, 2.78], [7.95, 3.94, 3.57], [7.95, 1.68, 4.78], [5.68, 0.55, 5.44], [5.68, 2.82, 6.74], [7.95, 1.68, 7.44], [7.95, 3.96, 8.74], [5.68, 2.82, 9.4], [5.68, 0.54, 10.6], [7.94, 3.95, 11.4], [8.01, 1.71, 12.81], [5.68, 0.5, 13.01], [5.68, 0.5, 15.26], [8.01, 1.71, 15.46], [7.94, 3.95, 16.86], [5.68, 0.54, 17.67], [5.68, 2.82, 18.87], [7.95, 3.96, 19.52], [7.95, 1.68, 20.83], [5.68, 2.82, 21.53], [5.68, 0.55, 22.82], [7.95, 1.68, 23.49], [7.95, 3.94, 24.7], [5.68, 0.54, 25.49], [5.68, 5.06, 2.78], [7.95, 8.46, 3.57], [7.95, 6.2, 4.78], [5.68, 5.06, 5.44], [5.68, 7.34, 6.75], [7.95, 6.2, 7.44], [7.94, 8.48, 8.77], [5.68, 7.35, 9.43], [5.68, 5.1, 10.62], [7.91, 8.48, 11.47], [7.95, 6.28, 12.81], [5.68, 4.99, 13.02], [5.68, 4.99, 15.25], [7.95, 6.28, 15.46], [7.91, 8.48, 16.8], [5.68, 5.1, 17.65], [5.68, 7.35, 18.84], [7.94, 8.48, 19.5], [7.95, 6.2, 20.83], [5.68, 7.34, 21.51], [5.68, 5.06, 22.82], [7.95, 6.2, 23.49], [7.95, 8.46, 24.7], [5.68, 5.06, 25.49], [10.22, 5.06, 2.78], [12.49, 8.46, 3.57], [12.49, 6.2, 4.78], [10.22, 5.06, 5.44], [10.22, 7.34, 6.74], [12.49, 6.2, 7.44], [12.5, 8.48, 8.77], [10.22, 7.33, 9.39], [10.22, 5.06, 10.6], [12.53, 8.48, 11.47], [12.49, 6.28, 12.81], [10.22, 5.02, 13.02], [10.22, 5.02, 15.25], [12.49, 6.28, 15.46], [12.53, 8.48, 16.8], [10.22, 5.06, 17.67], [10.22, 7.33, 18.88], [12.5, 8.48, 19.5], [12.49, 6.2, 20.83], [10.22, 7.34, 21.52], [10.22, 5.06, 22.83], [12.49, 6.2, 23.49], [12.49, 8.46, 24.7], [10.22, 5.06, 25.49], [1.13, 0.66, 14.13]], "top_of_the_easiest_route_A": [[1.14, 0.5, 0.0], [5.68, 0.5, 0.0], [5.68, 5.01, 0.0], [10.22, 5.01, 0.0], [3.41, 3.99, 1.12], [1.14, 2.72, 1.34], [1.14, 2.72, 26.92], [3.41, 3.99, 27.15], [7.95, 3.99, 1.12], [5.68, 2.72, 1.34], [5.68, 2.72, 26.92], [7.95, 3.99, 27.15], [7.95, 8.51, 1.12], [5.68, 7.23, 1.34], [5.68, 7.23, 26.92], [7.95, 8.51, 27.15], [12.49, 8.51, 1.12], [10.22, 7.23, 1.34], [10.22, 7.23, 26.92], [12.49, 8.51, 27.15], [3.4, 1.67, 2.22], [1.13, 2.8, 4.11], [3.4, 3.93, 6.12], [1.13, 0.54, 8.06], [3.41, 1.67, 10.04], [1.12, 2.84, 11.9], [3.43, 3.94, 14.12], [1.08, 2.87, 16.38], [3.41, 1.7, 18.22], [1.14, 0.58, 20.21], [3.41, 3.96, 22.15], [1.14, 2.81, 24.16], [3.41, 1.68, 26.05], [7.95, 1.67, 2.22], [5.68, 2.8, 4.11], [7.94, 3.93, 6.11], [5.67, 0.54, 8.05], [7.93, 1.67, 10.03], [5.68, 2.77, 11.94], [7.96, 3.97, 14.13], [5.75, 2.93, 16.39], [7.94, 1.71, 18.23], [5.68, 0.58, 20.2], [7.95, 3.96, 22.15], [5.68, 2.81, 24.16], [7.95, 1.68, 26.05], [7.95, 6.19, 2.22], [5.68, 7.31, 4.11], [7.94, 8.45, 6.12], [5.67, 5.06, 8.04], [7.95, 6.18, 10.03], [5.67, 7.24, 11.92], [8.08, 8.4, 14.11], [5.72, 7.38, 16.3], [7.96, 6.23, 18.25], [5.68, 5.1, 20.23], [7.95, 8.48, 22.15], [5.68, 7.33, 24.16], [7.95, 6.2, 26.05], [12.49, 6.19, 2.22], [10.22, 7.31, 4.11], [12.49, 8.45, 6.12], [10.22, 5.06, 8.03], [12.48, 6.18, 10.03], [10.21, 7.29, 11.93], [12.33, 8.4, 14.1], [10.24, 7.3, 16.33], [12.51, 6.23, 18.21], [10.22, 5.1, 20.23], [12.49, 8.47, 22.14], [10.22, 7.33, 24.16], [12.49, 6.2, 26.05], [1.13, 0.54, 2.78], [3.4, 3.94, 3.56], [3.4, 1.67, 4.77], [1.13, 0.53, 5.45], [1.13, 2.8, 6.74], [3.4, 1.66, 7.44], [3.4, 3.94, 8.74], [1.13, 2.78, 9.39], [1.13, 0.55, 10.75], [3.4, 3.93, 11.39], [3.35, 1.71, 12.77], [1.01, 0.56, 17.63], [2.32, 0.93, 15.66], [3.41, 3.92, 16.82], [1.15, 2.84, 18.88], [3.41, 3.98, 19.51], [3.41, 1.7, 20.81], [1.14, 2.83, 21.53], [1.14, 0.56, 22.82], [3.41, 1.69, 23.49], [3.41, 3.95, 24.7], [1.14, 0.55, 25.49], [5.68, 0.54, 2.77], [7.95, 3.94, 3.56], [7.94, 1.67, 4.77], [5.67, 0.53, 5.44], [5.67, 2.8, 6.74], [7.94, 1.66, 7.44], [7.94, 3.94, 8.74], [5.67, 2.79, 9.4], [5.66, 0.52, 10.67], [7.94, 3.92, 11.39], [7.94, 1.72, 12.82], [5.75, 0.39, 13.19], [4.73, 1.24, 15.14], [7.96, 1.71, 15.42], [7.97, 3.99, 16.89], [5.72, 0.6, 17.5], [5.66, 2.83, 18.89], [7.95, 3.97, 19.54], [7.95, 1.7, 20.83], [5.68, 2.83, 21.53], [5.68, 0.56, 22.81], [7.95, 1.69, 23.5], [7.95, 3.95, 24.7], [5.68, 0.55, 25.49], [5.68, 5.05, 2.78], [7.95, 8.45, 3.57], [7.94, 6.19, 4.77], [5.67, 5.05, 5.44], [5.67, 7.32, 6.74], [7.94, 6.18, 7.43], [7.94, 8.46, 8.76], [5.67, 7.32, 9.4], [5.67, 5.06, 10.61], [7.91, 8.46, 11.46], [7.94, 6.24, 12.78], [5.68, 4.96, 13.02], [5.7, 5.06, 15.24], [7.99, 6.27, 15.45], [8.08, 8.39, 16.95], [5.68, 5.14, 17.65], [5.68, 7.36, 18.86], [7.95, 8.49, 19.53], [7.95, 6.22, 20.84], [5.68, 7.35, 21.52], [5.68, 5.07, 22.83], [7.95, 6.21, 23.5], [7.95, 8.46, 24.7], [5.68, 5.06, 25.49], [10.22, 5.05, 2.77], [12.49, 8.45, 3.57], [12.49, 6.19, 4.77], [10.22, 5.05, 5.44], [10.22, 7.32, 6.74], [12.49, 6.18, 7.43], [12.49, 8.46, 8.76], [10.21, 7.31, 9.39], [10.21, 5.04, 10.59], [12.52, 8.46, 11.46], [12.5, 6.23, 12.82], [10.23, 4.99, 13.01], [10.25, 5.01, 15.25], [12.51, 6.28, 15.46], [12.48, 8.52, 16.7], [10.24, 5.11, 17.66], [10.24, 7.36, 18.86], [12.49, 8.49, 19.5], [12.5, 6.22, 20.83], [10.22, 7.35, 21.52], [10.22, 5.07, 22.83], [12.49, 6.21, 23.49], [12.49, 8.46, 24.7], [10.22, 5.06, 25.49], [1.06, 0.51, 13.55]]}, "run_times": ["search for forms and paths on the learned potential PET-MAD (167 atoms): 1,852 s on 16 vCPUs (AMD EPYC).", "force constants on the learned potential PET-MAD, from which DFT's optimiser starts, 6 runs (167 atoms): 52 to 188 s each on 8 vCPUs (AMD EPYC, Intel Xeon).", "r²SCAN relaxations of forms, paths and saddles in the DFT code, 6 runs (167 atoms): 34 to 78 s each on one H100.", "search for forms and paths on the learned potential PET-MAD, 10 runs (80 to 167 atoms): 3 to 1,119 s each on 8 vCPUs (AMD EPYC, Intel Xeon).", "r²SCAN single point, with a search for lower electronic states, in the DFT code, 6 runs (167 atoms): 35 to 56 s each on one H100.", "PBEsol stresses of the perfect crystal, for its lattice, in the DFT code (3 atoms): 22 s on 16 vCPUs (AMD EPYC).", "PBEsol single point, with a search for lower electronic states, in the DFT code, 3 runs (167 atoms): 24 to 32 s each on one H100.", "RPBE stresses of the perfect crystal, for its lattice, in the DFT code (3 atoms): 25 s on 16 vCPUs (AMD EPYC).", "RPBE single point, with a search for lower electronic states, in the DFT code, 3 runs (167 atoms): 21 to 24 s each on one H100.", "r²SCAN single point, with a search for lower electronic states, in the DFT code (168 atoms): 41 s on one H200.", "PBEsol single point, with a search for lower electronic states, in the DFT code (168 atoms): 23 s on one H200.", "RPBE single point, with a search for lower electronic states, in the DFT code (168 atoms): 29 s on one H200.", "r²SCAN relaxations of forms, paths and saddles in the DFT code, 6 runs (80 atoms): 192 to 598 s each on 8 vCPUs (AMD EPYC 9755).", "r²SCAN single point, with a search for lower electronic states, in the DFT code, 5 runs (80 to 81 atoms): 194 to 307 s each on 8 vCPUs (AMD EPYC, AMD EPYC 9755).", "PBEsol single point, with a search for lower electronic states, in the DFT code, 3 runs (80 to 81 atoms): 87 to 163 s each on 8 vCPUs (AMD EPYC, AMD EPYC 9755).", "RPBE single point, with a search for lower electronic states, in the DFT code, 3 runs (80 to 81 atoms): 119 to 199 s each on 8 vCPUs (AMD EPYC, AMD EPYC 9755)."]}